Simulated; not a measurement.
{"material": "I-42d AgAlS₂(101) on R-3m LaCuO₂(01-12)", "family": "junctions of semiconductors and insulators", "design": {"substrate": "LaCuO2", "film": "AgAlS2", "fit": 1}, "method": "One abrupt interface between two stoichiometric slabs in vacuum, at 0 K, with the film strained to the substrate. Indices are on the axes of each space group's standard setting. Each crystal was relaxed beforehand in r²SCAN+rVV10 in VASP. The learned potential PET-MAD ranked its faces and endings, and with D3 chose the arrangement, and but for magnetic metals and some other magnets set the film's thinning and inner displacements and each slab's far face, which DFT holds as they are. r²SCAN+rVV10 in our DFT code (PAW, 480 eV, dipole correction) relaxed up to 6 Å on each side of the interface, and the same atoms of each slab alone, for up to three pairs of endings. The values are those of the pair with the highest work of separation less the cost of its two cuts, which is the potential's less what the bare slabs gain in DFT. Band edges are those of the unstrained bulk crystals in HSE06, plus any spin–orbit shift from r²SCAN in VASP, lined up by the atoms' potentials in each slab's middle, and followed to the interface along any field there.", "check_against_measurements": {"summary": "The valence offsets were compared with published measurements on 103 pairs, whatever face was measured, and the conduction offsets on 40, many of them derived from measured gaps. They were 0.91 and 0.93 eV off (root mean square). Half of the valence offsets were within 0.38 eV, but 19 missed by over 1 eV, and the worst by 3.9 eV. Sorted afterwards, those with a face that is said to be made neutral by a partly filled plane, or with a warning of a field, did no better than predicting no change, and those with a gap of over 6 eV were about 1.2 eV off. The work and the dipole are unchecked. About a fifth of the library was added after this comparison: most of its magnets, ordered alloys and semimetals, every crystal of over 24 atoms, and those with Pr, Nd or a noble gas.", "properties": {"valence offset": {"bar": "missed, with a mean error in a change of 0.92 eV, against a bar of 0.35 and 1.76 for predicting no change", "least_change_taken_as_resolved": "0.95 eV"}, "conduction offset": {"bar": "missed, with a mean error in a change of 0.70 eV, against a bar of 0.35 and 1.42 for predicting no change", "least_change_taken_as_resolved": "0.95 eV"}}}, "known_limit": "Our DFT code often warns that a k-mesh, which is shifted off Γ, lacks the crystal's symmetry. For 107 bulk crystals with that warning, the HSE06 gaps were within 0.1 eV of VASP's. Its effect on the slabs is untested.", "warnings": ["Nothing tests how far the two crystals would react in time, or whether this interface could be grown. Other faces, endings or oxygen contents can give very different values."], "substrate": {"formula": "LaCuO2", "space_group": "R-3m", "lattice_lengths_A": [3.832, 3.832, 16.906], "face": "(01-12)", "cells_in_the_ending": 1, "outer_planes_before_relaxing": "O, LaCu at 0.7 Å, O at 1.3 Å", "on_the_relaxed_bare_face": "each element's outermost atom lies at a depth of 0.0 Å for O, 0.5 Å for La and 0.6 Å for Cu", "hse06_gap_eV": 3.82, "r2scan_rvv10_gap_without_spin_orbit_coupling_eV": 2.72, "spin_orbit_coupling_included": true, "bare_ionisation_energy_eV": 5.32, "bare_electron_affinity_eV": 1.51}, "film": {"formula": "AgAlS2", "space_group": "I-42d", "lattice_lengths_A": [5.707, 5.707, 10.278], "face": "(101)", "cells_in_the_ending": 1, "outer_planes_before_relaxing": "S, Al at 0.4 Å, S at 1.0 Å, Al at 1.7 Å", "on_the_relaxed_bare_face": "each element's outermost atom lies at a depth of 0.0 Å for S, 1.0 Å for Al and 2.7 Å for Ag", "note": "The lattice lengths are the unstrained crystal's, and the bare levels the strained film's.", "hse06_gap_eV": 3.19, "r2scan_rvv10_gap_without_spin_orbit_coupling_eV": 2.51, "spin_orbit_coupling_included": true, "bare_ionisation_energy_eV": 7.03, "bare_electron_affinity_eV": 3.84}, "fit": "4 cells of AgAlS₂(101) on 6 of LaCuO₂(01-12), with [010] along [2-1-10], in 139.2 Å² and 272 atoms; the film is strained by +3.0% and +0.7% in the plane and −1.8% along its normal", "values": {"valence_offset_eV": 0.42, "conduction_offset_eV": -0.2, "work_of_separation_J_per_m2": 1.37, "shortest_distance_across_A": 1.76, "interface_dipole_eV": 2.13, "alignment": "straddling (type I), with the lower conduction edge in AgAlS₂ and the higher valence edge in AgAlS₂"}, "standard_errors": {}, "definitions": {"valence_offset_eV": "The film's valence edge less the substrate's.", "conduction_offset_eV": "The film's conduction edge less the substrate's.", "work_of_separation_J_per_m2": "The energy to part the interface into two relaxed slabs, with the film still strained.", "shortest_distance_across_A": "The shortest distance between an atom of the substrate and one of the film.", "interface_dipole_eV": "How far joining raises the film's levels against the substrate's, from where a common vacuum level puts them."}, "search": ["the learned potential PET-MAD, with D3's dispersion, relaxed 32 placings of 2 pairs of endings, and has a work of separation of 1.38 J/m² for this one", "LaCuO₂ ends, before relaxing and in one cell of its face, in O, LaCu at 0.7 Å, O at 1.3 Å", "AgAlS₂ ends, before relaxing and in one cell of its face, in S, Al at 0.4 Å, S at 1.0 Å, Al at 1.7 Å"], "other_endings": ["in the same DFT with AgAlS₂ ending in Ag, S at 0.6 Å, Ag at 1.2 Å, S at 2.1 Å, which ranks 0.59 J/m² behind: valence offset +0.04 eV, conduction offset −0.59 eV, dipole +1.39 eV and work of separation 0.77 J/m², with a bare ionisation energy of 6.68 eV for AgAlS₂ and Ag–O nearest across (its joined cell's furthest atom, of Ag, moved 0.61 Å)"], "bonding": "shortest distance across 1.76 Å (Al–O, the film's atom first); contacts within 1.17 times their covalent radii and 0.7 Å of both atoms' shortest: Al–O 2.9 per nm² at 1.76–1.78 Å, S–Cu 0.7 per nm² at 2.62 Å, S–La 5.7 per nm² at 3.10–3.61 Å", "structure": {"cell_A": [[11.496, 0.0, 0.0], [0.0, 12.108, 0.0], [0.0, 0.0, 50.4]], "symbols": "O La Cu O O La Cu O O La Cu O O La Cu O O La Cu O O La Cu O O La Cu O O La Cu O O La Cu O O La Cu O O La Cu O O La Cu O O La Cu O O La Cu O O La Cu O O La Cu O O La Cu O O La Cu O O La Cu O O La Cu O O La Cu O O La Cu O O La Cu O O La Cu O O La Cu O O La Cu O O La Cu O O La Cu O O La Cu O O La Cu O O La Cu O O La Cu O O La Cu O O La Cu O O La Cu O O La Cu O Ag S Ag S Al S Al S Ag S Ag S Al S Al S Ag S Ag S Al S Al S Ag S Ag S Al S Al S Ag S Ag S Al S Al S Ag S Ag S Al S Al S Ag S Ag S Al S Al S Ag S Ag S Al S Al S Ag S Ag S Al S Al S Ag S Ag S Al S Al S Ag S Ag S Al S Al S Ag S Ag S Al S Al S Ag S Ag S Al S Al S Ag S Ag S Al S Al S Ag S Ag S Al S Al S Ag S Ag S Al S Al S", "substrate_atoms": 144, "positions_from_the_learned_potential_A": [[0.0, 4.65, 7.1], [1.92, 5.85, 7.58], [0.01, 2.96, 7.68], [3.84, 1.24, 8.18], [1.92, 5.86, 9.93], [0.0, 1.18, 10.58], [1.92, 4.19, 10.6], [1.92, 2.51, 11.25], [0.0, 1.06, 13.01], [1.92, 2.42, 13.67], [0.0, 5.44, 13.67], [3.83, 3.77, 14.33], [1.92, 2.28, 16.1], [0.0, 3.63, 16.76], [1.92, 0.6, 16.76], [1.92, 4.98, 17.42], [11.49, 3.51, 19.19], [1.92, 4.86, 19.84], [11.47, 1.86, 19.94], [3.88, 0.16, 20.5], [1.88, 4.95, 22.21], [0.12, 12.07, 22.99], [1.87, 3.11, 22.59], [1.91, 1.29, 22.74], [0.0, 10.7, 7.1], [1.92, 11.9, 7.58], [0.01, 9.02, 7.68], [3.84, 7.3, 8.18], [1.92, 11.91, 9.93], [0.0, 7.24, 10.58], [1.92, 10.24, 10.6], [1.92, 8.56, 11.25], [0.0, 7.12, 13.01], [1.92, 8.47, 13.67], [0.0, 11.5, 13.67], [3.83, 9.82, 14.33], [1.92, 8.33, 16.1], [0.0, 9.68, 16.76], [1.92, 6.66, 16.76], [1.92, 11.03, 17.42], [0.02, 9.65, 19.17], [1.91, 11.02, 19.81], [0.03, 7.95, 19.74], [3.82, 6.31, 20.66], [1.92, 10.61, 22.19], [11.4, 6.34, 22.71], [1.92, 9.02, 22.99], [1.76, 7.5, 24.01], [3.84, 4.65, 7.1], [5.75, 5.85, 7.58], [3.84, 2.96, 7.68], [7.67, 1.24, 8.18], [5.75, 5.86, 9.93], [3.83, 1.18, 10.58], [5.75, 4.19, 10.6], [5.75, 2.51, 11.25], [3.83, 1.06, 13.01], [5.75, 2.42, 13.67], [3.83, 5.44, 13.67], [7.66, 3.77, 14.33], [5.75, 2.28, 16.1], [3.83, 3.63, 16.76], [5.75, 0.6, 16.76], [5.75, 4.98, 17.42], [3.85, 3.54, 19.2], [5.71, 4.95, 19.87], [3.86, 1.86, 19.88], [7.71, 0.26, 20.42], [5.6, 4.78, 22.33], [3.76, 11.98, 22.88], [5.24, 3.18, 23.12], [4.76, 1.68, 24.06], [3.84, 10.7, 7.1], [5.75, 11.9, 7.58], [3.84, 9.02, 7.68], [7.67, 7.3, 8.18], [5.75, 11.91, 9.93], [3.83, 7.24, 10.58], [5.75, 10.24, 10.6], [5.75, 8.56, 11.25], [3.83, 7.12, 13.01], [5.75, 8.47, 13.67], [3.83, 11.5, 13.67], [7.66, 9.82, 14.33], [5.75, 8.33, 16.1], [3.83, 9.68, 16.76], [5.75, 6.66, 16.76], [5.75, 11.03, 17.42], [3.84, 9.6, 19.2], [5.77, 10.96, 19.81], [3.83, 7.96, 19.93], [7.63, 6.19, 20.59], [5.97, 11.06, 22.22], [3.74, 6.08, 23.04], [6.32, 9.33, 22.7], [6.32, 7.67, 23.52], [7.67, 4.65, 7.1], [9.58, 5.85, 7.58], [7.67, 2.96, 7.68], [0.01, 1.24, 8.18], [9.58, 5.86, 9.93], [7.66, 1.18, 10.58], [9.58, 4.19, 10.6], [9.58, 2.51, 11.25], [7.66, 1.06, 13.01], [9.58, 2.42, 13.67], [7.66, 5.44, 13.67], [11.5, 3.77, 14.33], [9.58, 2.28, 16.1], [7.66, 3.63, 16.76], [9.58, 0.6, 16.76], [9.58, 4.98, 17.42], [7.63, 3.61, 19.18], [9.57, 4.92, 19.78], [7.67, 1.93, 19.78], [11.45, 0.16, 20.58], [9.77, 4.71, 22.16], [7.71, 0.36, 22.78], [10.01, 3.07, 22.81], [9.88, 1.51, 23.76], [7.67, 10.7, 7.1], [9.58, 11.9, 7.58], [7.67, 9.02, 7.68], [0.01, 7.3, 8.18], [9.58, 11.91, 9.93], [7.66, 7.24, 10.58], [9.58, 10.24, 10.6], [9.58, 8.56, 11.25], [7.66, 7.12, 13.01], [9.58, 8.47, 13.67], [7.66, 11.5, 13.67], [11.5, 9.82, 14.33], [9.58, 8.33, 16.1], [7.66, 9.68, 16.76], [9.58, 6.66, 16.76], [9.58, 11.03, 17.42], [7.67, 9.55, 19.2], [9.58, 10.93, 19.86], [7.65, 7.9, 19.96], [0.01, 6.26, 20.35], [9.4, 11.04, 22.31], [7.77, 5.88, 22.96], [9.34, 9.23, 22.67], [9.43, 7.43, 22.87], [0.52, 1.13, 42.83], [4.46, 2.53, 43.3], [0.36, 3.88, 42.01], [2.27, 0.17, 41.56], [3.64, 2.01, 41.31], [2.43, 3.84, 40.62], [3.56, 5.71, 39.99], [5.0, 1.36, 39.58], [0.66, 3.35, 38.82], [10.51, 5.19, 38.15], [3.51, 1.02, 37.51], [2.13, 3.03, 36.73], [3.55, 4.75, 36.31], [5.27, 0.56, 35.7], [0.67, 2.43, 35.11], [10.75, 4.15, 34.68], [3.5, 0.11, 33.9], [1.89, 1.99, 33.26], [3.51, 3.87, 32.61], [5.0, 11.94, 31.83], [0.67, 1.55, 31.41], [11.02, 3.42, 30.81], [0.67, 5.28, 30.21], [2.07, 0.89, 29.75], [3.39, 2.95, 29.16], [1.89, 4.83, 28.39], [0.66, 0.48, 27.62], [5.03, 2.56, 27.21], [0.77, 4.31, 26.51], [2.42, 0.16, 25.79], [3.74, 2.05, 25.45], [2.38, 3.8, 25.03], [9.14, 7.18, 42.83], [1.58, 8.59, 43.3], [8.98, 9.94, 42.01], [10.89, 6.23, 41.56], [0.77, 8.07, 41.31], [11.06, 9.89, 40.62], [0.69, 11.76, 39.99], [2.13, 7.42, 39.58], [9.28, 9.41, 38.82], [7.64, 11.25, 38.15], [0.63, 7.07, 37.51], [10.75, 9.08, 36.73], [0.67, 10.8, 36.31], [2.4, 6.62, 35.7], [9.29, 8.48, 35.11], [7.88, 10.21, 34.68], [0.63, 6.17, 33.9], [10.51, 8.05, 33.26], [0.63, 9.93, 32.61], [2.13, 5.88, 31.83], [9.29, 7.6, 31.41], [8.15, 9.47, 30.81], [9.29, 11.34, 30.21], [10.68, 6.94, 29.75], [0.49, 9.01, 29.18], [10.44, 10.83, 28.33], [9.28, 6.65, 27.57], [2.12, 8.65, 27.21], [9.33, 10.26, 26.42], [11.08, 6.12, 25.81], [0.89, 7.99, 25.48], [10.97, 9.71, 24.96], [6.27, 1.13, 42.83], [10.2, 2.53, 43.3], [6.11, 3.88, 42.01], [8.01, 0.17, 41.56], [9.39, 2.01, 41.31], [8.18, 3.84, 40.62], [9.31, 5.71, 39.99], [10.75, 1.36, 39.58], [6.41, 3.35, 38.82], [4.76, 5.19, 38.15], [9.25, 1.02, 37.51], [7.87, 3.03, 36.73], [9.29, 4.75, 36.31], [11.02, 0.56, 35.7], [6.42, 2.43, 35.11], [5.0, 4.15, 34.68], [9.25, 0.11, 33.9], [7.64, 1.99, 33.26], [9.25, 3.87, 32.61], [10.75, 11.94, 31.83], [6.42, 1.55, 31.41], [5.27, 3.42, 30.81], [6.42, 5.28, 30.21], [7.88, 0.95, 29.78], [9.28, 2.94, 28.97], [7.66, 4.83, 28.36], [6.48, 0.52, 27.66], [10.83, 2.57, 26.92], [6.4, 4.23, 26.6], [8.15, 0.01, 25.82], [9.33, 1.95, 25.38], [7.75, 3.52, 24.93], [3.4, 7.18, 42.83], [7.33, 8.59, 43.3], [3.24, 9.94, 42.01], [5.14, 6.23, 41.56], [6.52, 8.07, 41.31], [5.31, 9.89, 40.62], [6.44, 11.76, 39.99], [7.88, 7.42, 39.58], [3.54, 9.41, 38.82], [1.89, 11.25, 38.15], [6.38, 7.07, 37.51], [5.0, 9.08, 36.73], [6.42, 10.8, 36.31], [8.15, 6.62, 35.7], [3.55, 8.48, 35.11], [2.13, 10.21, 34.68], [6.38, 6.17, 33.9], [4.76, 8.05, 33.26], [6.38, 9.93, 32.61], [7.87, 5.88, 31.83], [3.55, 7.6, 31.41], [2.4, 9.47, 30.81], [3.55, 11.34, 30.21], [5.03, 7.02, 29.78], [6.5, 8.95, 28.87], [4.78, 10.86, 28.39], [3.59, 6.62, 27.7], [7.81, 8.57, 26.67], [3.44, 10.41, 26.65], [5.21, 6.04, 25.84], [6.11, 8.07, 25.22], [4.62, 9.72, 24.92]], "relaxed_positions_A": [[0.0, 4.65, 7.1], [1.92, 5.85, 7.58], [0.01, 2.96, 7.68], [3.84, 1.24, 8.18], [1.92, 5.86, 9.93], [0.0, 1.18, 10.58], [1.92, 4.19, 10.6], [1.92, 2.51, 11.25], [0.0, 1.06, 13.01], [1.92, 2.42, 13.67], [0.0, 5.44, 13.67], [3.83, 3.77, 14.33], [1.92, 2.28, 16.1], [0.0, 3.63, 16.76], [1.92, 0.6, 16.76], [1.92, 4.98, 17.42], [11.48, 3.49, 19.2], [1.92, 4.84, 19.86], [11.46, 1.85, 19.96], [3.89, 0.16, 20.51], [1.88, 4.94, 22.23], [0.13, 12.07, 23.0], [1.86, 3.1, 22.56], [1.92, 1.29, 22.72], [0.0, 10.7, 7.1], [1.92, 11.9, 7.58], [0.01, 9.02, 7.68], [3.84, 7.3, 8.18], [1.92, 11.91, 9.93], [0.0, 7.24, 10.58], [1.92, 10.24, 10.6], [1.92, 8.56, 11.25], [0.0, 7.12, 13.01], [1.92, 8.47, 13.67], [0.0, 11.5, 13.67], [3.83, 9.82, 14.33], [1.92, 8.33, 16.1], [0.0, 9.68, 16.76], [1.92, 6.66, 16.76], [1.92, 11.03, 17.42], [0.02, 9.63, 19.18], [1.92, 11.02, 19.82], [0.03, 7.94, 19.75], [3.82, 6.31, 20.67], [1.93, 10.6, 22.2], [11.41, 6.32, 22.73], [1.94, 9.02, 23.03], [1.76, 7.49, 24.01], [3.84, 4.65, 7.1], [5.75, 5.85, 7.58], [3.84, 2.96, 7.68], [7.67, 1.24, 8.18], [5.75, 5.86, 9.93], [3.83, 1.18, 10.58], [5.75, 4.19, 10.6], [5.75, 2.51, 11.25], [3.83, 1.06, 13.01], [5.75, 2.42, 13.67], [3.83, 5.44, 13.67], [7.66, 3.77, 14.33], [5.75, 2.28, 16.1], [3.83, 3.63, 16.76], [5.75, 0.6, 16.76], [5.75, 4.98, 17.42], [3.85, 3.52, 19.21], [5.71, 4.94, 19.88], [3.87, 1.86, 19.89], [7.71, 0.26, 20.43], [5.6, 4.76, 22.33], [3.78, 11.99, 22.89], [5.23, 3.17, 23.14], [4.75, 1.68, 24.07], [3.84, 10.7, 7.1], [5.75, 11.9, 7.58], [3.84, 9.02, 7.68], [7.67, 7.3, 8.18], [5.75, 11.91, 9.93], [3.83, 7.24, 10.58], [5.75, 10.24, 10.6], [5.75, 8.56, 11.25], [3.83, 7.12, 13.01], [5.75, 8.47, 13.67], [3.83, 11.5, 13.67], [7.66, 9.82, 14.33], [5.75, 8.33, 16.1], [3.83, 9.68, 16.76], [5.75, 6.66, 16.76], [5.75, 11.03, 17.42], [3.83, 9.59, 19.21], [5.78, 10.94, 19.82], [3.82, 7.95, 19.95], [7.63, 6.19, 20.6], [5.99, 11.04, 22.23], [3.74, 6.07, 23.04], [6.31, 9.31, 22.73], [6.31, 7.66, 23.55], [7.67, 4.65, 7.1], [9.58, 5.85, 7.58], [7.67, 2.96, 7.68], [0.01, 1.24, 8.18], [9.58, 5.86, 9.93], [7.66, 1.18, 10.58], [9.58, 4.19, 10.6], [9.58, 2.51, 11.25], [7.66, 1.06, 13.01], [9.58, 2.42, 13.67], [7.66, 5.44, 13.67], [11.5, 3.77, 14.33], [9.58, 2.28, 16.1], [7.66, 3.63, 16.76], [9.58, 0.6, 16.76], [9.58, 4.98, 17.42], [7.63, 3.59, 19.19], [9.58, 4.91, 19.8], [7.67, 1.92, 19.79], [11.45, 0.16, 20.59], [9.77, 4.69, 22.18], [7.73, 0.33, 22.79], [9.99, 3.05, 22.84], [9.88, 1.5, 23.79], [7.67, 10.7, 7.1], [9.58, 11.9, 7.58], [7.67, 9.02, 7.68], [0.01, 7.3, 8.18], [9.58, 11.91, 9.93], [7.66, 7.24, 10.58], [9.58, 10.24, 10.6], [9.58, 8.56, 11.25], [7.66, 7.12, 13.01], [9.58, 8.47, 13.67], [7.66, 11.5, 13.67], [11.5, 9.82, 14.33], [9.58, 8.33, 16.1], [7.66, 9.68, 16.76], [9.58, 6.66, 16.76], [9.58, 11.03, 17.42], [7.67, 9.53, 19.21], [9.59, 10.91, 19.87], [7.64, 7.9, 19.98], [0.02, 6.27, 20.36], [9.41, 11.02, 22.32], [7.76, 5.88, 22.96], [9.34, 9.21, 22.66], [9.43, 7.42, 22.87], [0.52, 1.12, 42.86], [4.45, 2.53, 43.32], [0.36, 3.88, 42.04], [2.26, 0.17, 41.58], [3.64, 2.01, 41.34], [2.43, 3.84, 40.64], [3.56, 5.71, 40.02], [5.0, 1.36, 39.6], [0.66, 3.35, 38.85], [10.51, 5.19, 38.18], [3.5, 1.02, 37.53], [2.12, 3.03, 36.75], [3.54, 4.75, 36.33], [5.27, 0.56, 35.73], [0.67, 2.43, 35.13], [10.75, 4.15, 34.71], [3.5, 0.11, 33.93], [1.89, 1.99, 33.28], [3.5, 3.87, 32.63], [5.0, 11.94, 31.85], [0.67, 1.55, 31.43], [11.02, 3.41, 30.83], [0.67, 5.28, 30.23], [2.07, 0.88, 29.77], [3.39, 2.95, 29.16], [1.88, 4.82, 28.41], [0.65, 0.48, 27.64], [5.03, 2.53, 27.23], [0.77, 4.29, 26.52], [2.41, 0.14, 25.79], [3.74, 2.04, 25.47], [2.37, 3.79, 25.04], [9.14, 7.18, 42.86], [1.58, 8.58, 43.32], [8.98, 9.94, 42.04], [10.89, 6.22, 41.58], [0.77, 8.07, 41.34], [11.05, 9.89, 40.64], [0.69, 11.76, 40.02], [2.13, 7.41, 39.6], [9.28, 9.4, 38.85], [7.63, 11.24, 38.18], [0.63, 7.07, 37.53], [10.75, 9.08, 36.75], [0.67, 10.8, 36.33], [2.4, 6.61, 35.73], [9.29, 8.48, 35.13], [7.87, 10.2, 34.71], [0.63, 6.17, 33.93], [10.51, 8.04, 33.28], [0.63, 9.92, 32.63], [2.12, 5.88, 31.85], [9.29, 7.6, 31.43], [8.14, 9.47, 30.83], [9.29, 11.34, 30.23], [10.68, 6.94, 29.77], [0.49, 9.01, 29.19], [10.43, 10.82, 28.35], [9.28, 6.64, 27.58], [2.13, 8.63, 27.23], [9.34, 10.25, 26.44], [11.08, 6.1, 25.83], [0.9, 7.97, 25.5], [10.97, 9.69, 24.98], [6.27, 1.12, 42.86], [10.2, 2.53, 43.32], [6.11, 3.88, 42.04], [8.01, 0.17, 41.58], [9.39, 2.01, 41.34], [8.18, 3.84, 40.64], [9.31, 5.71, 40.02], [10.75, 1.36, 39.6], [6.41, 3.35, 38.85], [4.76, 5.19, 38.18], [9.25, 1.02, 37.53], [7.87, 3.03, 36.75], [9.29, 4.75, 36.33], [11.02, 0.56, 35.73], [6.42, 2.43, 35.13], [5.0, 4.15, 34.71], [9.25, 0.11, 33.93], [7.63, 1.99, 33.28], [9.25, 3.87, 32.63], [10.75, 11.94, 31.85], [6.42, 1.55, 31.43], [5.27, 3.41, 30.83], [6.42, 5.28, 30.23], [7.88, 0.94, 29.8], [9.28, 2.94, 29.0], [7.65, 4.82, 28.39], [6.49, 0.5, 27.68], [10.82, 2.56, 26.94], [6.4, 4.21, 26.62], [8.16, -0.01, 25.84], [9.31, 1.93, 25.41], [7.75, 3.5, 24.95], [3.39, 7.18, 42.86], [7.33, 8.58, 43.32], [3.23, 9.94, 42.04], [5.14, 6.22, 41.58], [6.52, 8.07, 41.34], [5.3, 9.89, 40.64], [6.43, 11.76, 40.02], [7.87, 7.41, 39.6], [3.53, 9.4, 38.85], [1.89, 11.24, 38.18], [6.38, 7.07, 37.53], [5.0, 9.08, 36.75], [6.42, 10.8, 36.33], [8.14, 6.61, 35.73], [3.54, 8.48, 35.13], [2.13, 10.2, 34.71], [6.37, 6.17, 33.93], [4.76, 8.04, 33.28], [6.38, 9.92, 32.63], [7.87, 5.88, 31.85], [3.54, 7.6, 31.43], [2.4, 9.47, 30.83], [3.54, 11.34, 30.23], [5.03, 7.01, 29.81], [6.5, 8.96, 28.89], [4.77, 10.85, 28.41], [3.6, 6.61, 27.72], [7.81, 8.56, 26.69], [3.43, 10.41, 26.66], [5.22, 6.02, 25.86], [6.1, 8.05, 25.25], [4.63, 9.71, 24.94]], "largest_force_eV_per_A": 0.026}, "run_times": ["structure search with the learned potential PET-MAD and D3 (272 atoms): 386 s on 16 vCPUs (Intel Xeon).", "r²SCAN+rVV10 potentials and edges of a bulk crystal in our DFT code, 2 runs (4 to 8 atoms): 5 to 9 s each on 16 vCPUs (AMD EPYC, Intel Xeon).", "HSE06 band edges of a bulk crystal in our DFT code, 2 runs (4 to 8 atoms): 7 to 9 s each on 16 vCPUs (AMD EPYC).", "r²SCAN+rVV10 relaxation of a slab in our DFT code, 5 runs (128 to 272 atoms): 179 to 2,338 s each on 16 vCPUs (Intel Xeon).", "r²SCAN+rVV10 single point of a slab in our DFT code, 5 runs (128 to 272 atoms): 97 to 504 s each on 16 vCPUs (Intel Xeon)."]}